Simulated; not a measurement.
{"formula": "Rb2Li2GeS4", "space_group": "C2/c", "property": "effective masses", "method": {"name": "r²SCAN+rVV10 without spin–orbit coupling or phonons, as the bare bands' conductivity masses, averaged over each edge's carriers at 300 K", "program": "The DFT code and BoltzTraP2 26.3.1", "known_error": "We have no test on bands as narrow as its holes', whose masses depend strongly on the functional, and whose real carriers often hop as small polarons, while in our tests the electrons' masses of 12 semiconductors were 8% off HSE06's."}, "notes": ["A carrier's mass is the harmonic mean over directions.", "The distance to the next band is the least at one k-point, among the states within 0.1 eV of the edge.", "Values are capped at 50 mₑ. A heavier mass is only rough, and the interpolation's noise can make it far too light.", "Coordinates of k are in the reciprocal axes of the conventional cell.", "The remaining notes are on the crystal's structure and ground state.", "The gap in r²SCAN+rVV10 is typically 20 to 30% too narrow, by our tests."], "structure": {"cell": {"a": 7.308, "b": 22.688, "c": 5.811, "beta": 113.42}, "sites": [["Rb", "4e", 0, 0.063, 0.25], ["Rb", "4e", 0, 0.8034, 0.25], ["Li", "4e", 0, 0.3674, 0.25], ["Li", "4e", 0, 0.4942, 0.25], ["Ge", "4e", 0, 0.6255, 0.25], ["S", "8f", 0.1887, 0.4345, 0.0716], ["S", "8f", 0.1971, 0.3216, 0.6332]], "relaxed_in": "r²SCAN+rVV10", "starting_structure": "a guess, made by putting other elements into another crystal's structure, and relaxing or resizing it with learned potentials"}, "values": {"electron_mass_mₑ": 0.68, "electron_masses_by_direction_mₑ": {"at 11° from the normal to the bc plane": 0.48, "at 11° from c": 0.72, "along b": 1.1}, "electron_density_of_states_mass_mₑ": 0.64, "effective_density_of_conduction_states_at_300_K_per_cm3": 1.3e+19, "conduction_bottom_at": "Γ", "distance_to_the_next_conduction_band_eV": 0.4, "hole_mass_mₑ": 3.1, "hole_masses_by_direction_mₑ": {"at 10° from a": 1.4, "at 10° from the normal to the ab plane": 4.8, "along b": "over 50"}, "hole_density_of_states_mass_mₑ": 3.9, "effective_density_of_valence_states_at_300_K_per_cm3": 2e+20, "valence_top_at": "zone-boundary point k = (0, 1, 0)", "distance_to_the_next_valence_band_eV": 0.01}, "ground_state": {"method": "r²SCAN+rVV10", "program": "dft", "energy_above_hull_meV_per_atom": 0, "magnetic_order": "none"}, "notes_on_the_results": {"notes": ["The valence band comes within 0.02 eV of its top at Γ too.", "Holes, whose edge lies at the zone-boundary point k = (0, 1, 0): 1.35 mₑ at 10° from a, 4.78 at 10° from the normal to the ab plane and 64 along b, with a harmonic mean of 3.11. Their band comes within 0.02 eV of that edge at Γ, where the gap counts as direct. Their density-of-states mass, with all bands and valleys, is 3.94 mₑ. At the edge's own wavevector, the next band lies 0.13 eV lower. Among the states within 0.1 eV of the edge, that vertical distance falls to about 0.01 eV."]}, "run_times": {"this_property": ["r²SCAN+rVV10 single point with band energies, 5 runs (18 atoms, 32 k-points): from 14 s (bands at 42 k-points) to 45 s (bands at 320 k-points) on 16 vCPUs (Intel Xeon), summing to 2.5 min.", "r²SCAN+rVV10 single point with band energies (18 atoms, 32 k-points, bands at 5 k-points): 28 s on 4 vCPUs (Intel Xeon).", "BoltzTraP2, band interpolation and Boltzmann transport (18 atoms, 6 bands, 540 irreducible k-points): 13 s on 4 vCPUs (AMD EPYC).", "Together these used 42 vCPU-minutes."]}}